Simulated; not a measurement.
{"material": "Pnma NiSi(001) on Fm-3m YN(100)", "family": "metals on semiconductors and insulators", "design": {"substrate": "YN", "film": "NiSi", "fit": 1}, "method": "One abrupt interface between two stoichiometric slabs in vacuum, at 0 K, with the film strained to the substrate. Each crystal was relaxed beforehand in r²SCAN+rVV10 in VASP. The learned potential PET-MAD ranked its faces and endings, and with D3 chose the arrangement, and but for a ferromagnet set the film's thinning and inner displacements and each slab's far face, which DFT holds as they are. r²SCAN+rVV10 in our DFT code (PAW, 480 eV, dipole correction) relaxed up to 6 Å on each side of the interface, and the same atoms of each slab alone, for up to three pairs of endings. The values are those of the pair with the highest work of separation less what its two cuts cost in the potential. Band edges are those of the unstrained bulk crystals in HSE06, plus any spin–orbit shift from r²SCAN in VASP, lined up by the atoms' potentials in each slab's middle, and followed to the interface along any field there.", "check_against_measurements": {"summary": "The barriers were compared with published measurements on 249 pairs, whatever face was measured and with a pair's two barriers related by its measured gap, and were 0.45 eV off for electrons and 0.53 for holes (root mean square), with the largest misses on wide gaps. Their differences between two substrates under one metal beat predicting none, though for electrons only narrowly without the gaps of over 5 eV, but those between two metals on one substrate didn't: they were 0.44 eV off against 0.38, though 70% of those measured at 0.2 eV or more had the right sign. The works were compared with those of 62 pairs, mostly from liquid drops on ceramics or glass and then raised by 28% (the median by which the solid metals' calculated surface energies exceed their liquids' measured surface tensions), and were 0.76 J/m² too high on average, most of all on nitrides, SiC and diamond, and their differences were worse than predicting none (1.04 against 0.54 J/m²). The dipole is unchecked. Where two metals' barriers were calculated to differ by 0.65 eV or more, the measured difference was typically a third of that, so a ranking of metals is the calculation's, and may not hold in real contacts. The 25 electron barriers that were calculated at 0.6 eV or less, with 1.5 eV or more for holes, were 0.5 eV too low on average. About a fifth of the library was added after this comparison: most of its magnets, ordered alloys and semimetals, every crystal of over 24 atoms, and those with Pr, Nd or a noble gas. Eleven electron barriers with those metals, seven of them Cr's, were then 0.77 eV off, or 0.43 without Cr on BN, which was 2.2 eV too low. Three more were stopped unfinished.", "properties": {"electron barrier": {"bar": "missed, with an error in a change of substrate of 0.63 eV, against a bar of 0.40 and 1.31 for predicting no change", "least_change_taken_as_resolved": "0.65 eV"}, "hole barrier": {"bar": "missed, with an error in a change of substrate of 0.80 eV, against a bar of 0.40 and 1.71 for predicting no change", "least_change_taken_as_resolved": "0.8 eV"}}, "failed": {"a barrier's change between two metals on one substrate": "an error of 0.44 eV, against a bar of 0.40 and 0.38 for predicting no change", "work of separation": "an error in a change of 1.04 J/m², against a bar of 0.45 and 0.54 for predicting no change"}}, "known_limit": "Against measurements of liquid metals on crystals with a gap, this method's works of separation did worse than predicting no change. They are those of ideal, clean faces, and can be many times the measured ones, above all on diamond, SiC and nitrides. Our DFT code often warns that a k-mesh, which is shifted off Γ, lacks the crystal's symmetry. For 107 bulk crystals with that warning, the HSE06 gaps were within 0.1 eV of VASP's. Its effect on the slabs is untested.", "warnings": ["Nothing tests whether the two crystals would react, or whether this interface could be grown. Other faces, endings or oxygen contents can give very different values."], "caution": "Some of these results are doubtful; see the notes after them.", "substrate": {"formula": "YN", "space_group": "Fm-3m", "lattice_lengths_A": [4.887, 4.887, 4.887], "face": "(100)", "cells_in_the_ending": 1, "outer_planes_before_relaxing": "YN, YN at 2.4 Å", "hse06_gap_eV": 1.06, "spin_orbit_coupling_included": true, "bare_ionisation_energy_eV": 3.99, "bare_electron_affinity_eV": 2.92}, "film": {"formula": "NiSi", "space_group": "Pnma", "lattice_lengths_A": [5.109, 3.329, 5.567], "face": "(001)", "cells_in_the_ending": 1, "outer_planes_before_relaxing": "Si, Ni at 0.6 Å, Ni at 1.3 Å, Si at 1.9 Å", "bare_work_function_eV": 4.3}, "fit": "2 cells of NiSi(001) on 3 of YN(100), with [010] along [011], in 35.8 Å² and 100 atoms; the film is strained by +3.8% and +1.5% in the plane and −3.7% along its normal", "values": {"electron_barrier_eV": -0.38, "hole_barrier_eV": 1.44, "work_of_separation_J_per_m2": 2.09, "shortest_distance_across_A": 1.82, "interface_dipole_eV": 1.75}, "standard_errors": {"electron_barrier_eV": 0.38, "hole_barrier_eV": 0.38}, "definitions": {"electron_barrier_eV": "The substrate's conduction edge less the Fermi level.", "hole_barrier_eV": "The Fermi level less the substrate's valence edge.", "work_of_separation_J_per_m2": "The energy to part the interface into two relaxed slabs, with the film still strained.", "shortest_distance_across_A": "The shortest distance between an atom of the substrate and one of the film.", "interface_dipole_eV": "How far joining raises the film's levels against the substrate's, from where a common vacuum level puts them.", "standard_errors": "Rough allowances for tied endings, a field in a slab or charge in r²SCAN's bands. They aren't statistical, and leave out the method's own error."}, "search": ["the learned potential PET-MAD, with D3's dispersion, relaxed 32 placings, and has a work of separation of 2.25 J/m² for this one", "YN ends, before relaxing and in one cell of its face, in YN, YN at 2.4 Å", "NiSi ends, before relaxing and in one cell of its face, in Si, Ni at 0.6 Å, Ni at 1.3 Å, Si at 1.9 Å"], "other_endings": [], "bonding": "shortest distance across 1.82 Å (Si–N, the film's atom first); contacts within 1.17 times their covalent radii and 0.7 Å of both atoms' shortest: Si–N 5.6 per nm² at 1.82 Å, Ni–Y 11.2 per nm² at 2.77–3.45 Å", "structure": {"cell_A": [[3.455, 0.0, 0.0], [0.0, 10.366, 0.0], [0.0, 0.0, 50.4]], "symbols": "Y N Y N Y N Y N Y N Y N Y N Y N Y N Y N Y N Y N Y N Y N Y N Y N Y N Y N Y N Y N Y N Y N Y N Y N Y N Y N Y N Y N Y N Y N Si Ni Ni Si Si Ni Ni Si Si Ni Ni Si Si Ni Ni Si Si Ni Ni Si Si Ni Ni Si Si Ni Ni Si Si Ni Ni Si Si Ni Ni Si Si Ni Ni Si", "substrate_atoms": 60, "positions_from_the_learned_potential_A": [[1.73, 1.73, 7.28], [3.45, 3.45, 7.32], [0.0, 0.0, 9.66], [1.72, 1.73, 9.64], [1.73, 1.73, 12.11], [3.46, -0.0, 12.11], [3.46, 3.46, 14.56], [1.73, 1.73, 14.56], [1.73, 1.73, 17.0], [-0.0, 3.46, 17.0], [0.0, 0.0, 19.44], [1.73, 1.73, 19.44], [1.73, 1.73, 21.89], [3.46, -0.0, 21.89], [0.0, 0.0, 24.33], [1.73, 1.73, 24.33], [1.73, 1.74, 26.78], [3.45, 3.44, 26.94], [0.0, 10.24, 29.07], [1.73, 1.68, 29.37], [1.73, 5.18, 7.28], [3.45, 6.91, 7.32], [0.0, 3.46, 9.66], [1.72, 5.18, 9.64], [1.73, 5.18, 12.11], [3.46, 3.46, 12.11], [3.46, 6.91, 14.56], [1.73, 5.18, 14.56], [1.73, 5.18, 17.0], [3.46, 6.91, 17.0], [-0.0, 3.46, 19.44], [1.73, 5.18, 19.44], [1.73, 5.18, 21.89], [3.46, 3.46, 21.89], [-0.0, 3.46, 24.33], [1.73, 5.18, 24.33], [1.73, 5.19, 26.83], [3.45, 6.88, 26.79], [0.0, 3.43, 29.36], [1.73, 5.24, 29.27], [1.73, 8.64, 7.28], [3.45, 10.36, 7.32], [0.0, 6.91, 9.66], [1.72, 8.64, 9.64], [1.73, 8.64, 12.11], [3.46, 6.91, 12.11], [3.46, 10.37, 14.56], [1.73, 8.64, 14.56], [1.73, 8.64, 17.0], [-0.0, 10.37, 17.0], [-0.0, 6.91, 19.44], [1.73, 8.64, 19.44], [1.73, 8.64, 21.89], [3.46, 6.91, 21.89], [-0.0, 6.91, 24.33], [1.73, 8.64, 24.33], [1.73, 8.61, 26.69], [3.45, 0.05, 26.77], [0.0, 7.06, 29.2], [1.73, 8.64, 28.94], [1.73, 8.59, 43.12], [0.0, 7.13, 42.97], [0.0, 4.5, 42.33], [1.73, 6.04, 41.95], [0.0, 7.92, 40.82], [1.73, 9.5, 40.42], [1.73, 6.88, 39.72], [0.0, 5.26, 39.22], [1.73, 8.61, 38.24], [0.0, 6.97, 37.74], [0.0, 4.38, 37.05], [1.73, 6.02, 36.55], [0.0, 7.86, 35.55], [1.73, 9.47, 35.04], [1.73, 6.93, 34.36], [0.0, 5.39, 34.01], [1.73, 8.53, 32.74], [0.0, 6.9, 32.22], [0.0, 4.42, 31.98], [1.73, 5.52, 31.07], [1.73, 3.41, 43.12], [0.0, 1.95, 42.97], [0.0, 9.68, 42.33], [1.73, 0.86, 41.95], [0.0, 2.73, 40.82], [1.73, 4.32, 40.42], [1.73, 1.7, 39.72], [0.0, 0.07, 39.22], [1.73, 3.42, 38.24], [0.0, 1.79, 37.74], [0.0, 9.57, 37.05], [1.73, 0.83, 36.55], [0.0, 2.66, 35.57], [1.73, 4.3, 35.09], [1.73, 1.7, 34.41], [0.0, 0.14, 33.95], [1.73, 3.36, 32.89], [0.0, 1.86, 32.4], [0.01, 9.75, 31.82], [1.73, 1.17, 31.12]], "relaxed_positions_A": [[1.73, 1.73, 7.28], [3.45, 3.45, 7.32], [0.0, 0.0, 9.66], [1.72, 1.73, 9.64], [1.73, 1.73, 12.11], [3.46, 0.0, 12.11], [3.46, 3.46, 14.56], [1.73, 1.73, 14.56], [1.73, 1.73, 17.0], [0.0, 3.46, 17.0], [0.0, 0.0, 19.44], [1.73, 1.73, 19.44], [1.73, 1.73, 21.89], [3.46, 0.0, 21.89], [0.0, 0.0, 24.33], [1.73, 1.73, 24.33], [1.73, 1.74, 26.77], [3.46, 3.45, 26.92], [0.0, 10.23, 29.1], [1.73, 1.68, 29.37], [1.73, 5.18, 7.28], [3.45, 6.91, 7.32], [0.0, 3.46, 9.66], [1.72, 5.18, 9.64], [1.73, 5.18, 12.11], [3.46, 3.46, 12.11], [3.46, 6.91, 14.56], [1.73, 5.18, 14.56], [1.73, 5.18, 17.0], [3.46, 6.91, 17.0], [0.0, 3.46, 19.44], [1.73, 5.18, 19.44], [1.73, 5.18, 21.89], [3.46, 3.46, 21.89], [0.0, 3.46, 24.33], [1.73, 5.18, 24.33], [1.73, 5.19, 26.82], [3.46, 6.89, 26.77], [0.0, 3.43, 29.34], [1.73, 5.26, 29.26], [1.73, 8.64, 7.28], [3.45, 10.36, 7.32], [0.0, 6.91, 9.66], [1.72, 8.64, 9.64], [1.73, 8.64, 12.11], [3.46, 6.91, 12.11], [3.46, 10.37, 14.56], [1.73, 8.64, 14.56], [1.73, 8.64, 17.0], [0.0, 10.37, 17.0], [0.0, 6.91, 19.44], [1.73, 8.64, 19.44], [1.73, 8.64, 21.89], [3.46, 6.91, 21.89], [0.0, 6.91, 24.33], [1.73, 8.64, 24.33], [1.73, 8.62, 26.69], [3.46, 0.05, 26.77], [0.0, 7.07, 29.2], [1.73, 8.64, 28.95], [1.73, 8.59, 43.15], [0.0, 7.13, 42.99], [0.0, 4.49, 42.35], [1.73, 6.04, 41.98], [0.0, 7.91, 40.84], [1.73, 9.5, 40.45], [1.73, 6.88, 39.75], [0.0, 5.25, 39.25], [1.73, 8.6, 38.27], [0.0, 6.97, 37.77], [0.0, 4.38, 37.08], [1.73, 6.01, 36.58], [0.0, 7.86, 35.56], [1.73, 9.48, 35.05], [1.73, 6.93, 34.36], [0.0, 5.37, 34.0], [1.73, 8.51, 32.69], [0.0, 6.86, 32.19], [0.0, 4.37, 31.98], [1.73, 5.51, 31.06], [1.73, 3.4, 43.15], [0.0, 1.94, 42.99], [0.0, 9.68, 42.35], [1.73, 0.86, 41.98], [0.0, 2.73, 40.84], [1.73, 4.31, 40.45], [1.73, 1.69, 39.75], [0.0, 0.07, 39.25], [1.73, 3.42, 38.27], [0.0, 1.79, 37.77], [0.0, 9.56, 37.08], [1.73, 0.83, 36.58], [0.0, 2.66, 35.58], [1.73, 4.3, 35.12], [1.73, 1.69, 34.42], [0.0, 0.13, 33.94], [1.73, 3.36, 32.92], [0.0, 1.85, 32.4], [0.0, 9.76, 31.82], [1.73, 1.2, 31.13]], "largest_force_eV_per_A": 0.01}, "notes_on_the_results": {"warnings": ["The Fermi level has reached r²SCAN's own conduction band, whose carriers hold it back, so the barriers are less sure. The edges are read just behind the relaxed atoms.", "A negative barrier's size isn't reliable, since the edges were corrected after the charge had settled, and the k-mesh misses the band's extremum. It means that there is little or no barrier, and that the other is about the gap."]}, "run_times": ["structure search with the learned potential PET-MAD and D3 (100 atoms): 121 s on 16 vCPUs (AMD EPYC).", "r²SCAN+rVV10 potentials and edges of a bulk crystal in our DFT code (2 atoms): 4 s on 16 vCPUs (AMD EPYC).", "HSE06 band edges of a bulk crystal in our DFT code (2 atoms): 5 s on 16 vCPUs (AMD EPYC).", "r²SCAN+rVV10 relaxation of a slab in our DFT code, 3 runs (40 to 100 atoms): 27 to 202 s each on 16 vCPUs (AMD EPYC).", "r²SCAN+rVV10 single point of a slab in our DFT code, 3 runs (40 to 100 atoms): 41 to 290 s each on 16 vCPUs (AMD EPYC, Intel Xeon)."]}